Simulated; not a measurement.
{"material": "C2/c Al₂Ge₂O₇(11-1) on Pnma YCuS₂(100)", "family": "junctions of semiconductors and insulators", "design": {"substrate": "YCuS2", "film": "Al2Ge2O7", "fit": 1}, "method": "One abrupt interface between two stoichiometric slabs in vacuum, at 0 K, with the film strained to the substrate. Indices are on the axes of each space group's standard setting. Each crystal was relaxed beforehand in r²SCAN+rVV10 in VASP. The learned potential PET-MAD ranked its faces and endings, and with D3 chose the arrangement, and but for magnetic metals and some other magnets set the film's thinning and inner displacements and each slab's far face, which DFT holds as they are. r²SCAN+rVV10 in our DFT code (PAW, 480 eV, dipole correction) relaxed up to 6 Å on each side of the interface, and the same atoms of each slab alone, for up to three pairs of endings. The values are those of the pair with the highest work of separation less the cost of its two cuts, which is the potential's less what the bare slabs gain in DFT. Band edges are those of the unstrained bulk crystals in HSE06, plus any spin–orbit shift from r²SCAN in VASP, lined up by the atoms' potentials in each slab's middle, and followed to the interface along any field there.", "check_against_measurements": {"summary": "The valence offsets were compared with published measurements on 103 pairs, whatever face was measured, and the conduction offsets on 40, many of them derived from measured gaps. They were 0.91 and 0.93 eV off (root mean square). Half of the valence offsets were within 0.38 eV, but 19 missed by over 1 eV, and the worst by 3.9 eV. Sorted afterwards, those with a face that is said to be made neutral by a partly filled plane, or with a warning of a field, did no better than predicting no change, and those with a gap of over 6 eV were about 1.2 eV off. The work and the dipole are unchecked. About a fifth of the library was added after this comparison: most of its magnets, ordered alloys and semimetals, every crystal of over 24 atoms, and those with Pr, Nd or a noble gas.", "properties": {"valence offset": {"bar": "missed, with a mean error in a change of 0.92 eV, against a bar of 0.35 and 1.76 for predicting no change", "least_change_taken_as_resolved": "0.95 eV"}, "conduction offset": {"bar": "missed, with a mean error in a change of 0.70 eV, against a bar of 0.35 and 1.42 for predicting no change", "least_change_taken_as_resolved": "0.95 eV"}}}, "warnings": ["Nothing tests how far the two crystals would react in time, or whether this interface could be grown. Other faces, endings or oxygen contents can give very different values."], "caution": "Some of these results are doubtful; see the notes after them.", "substrate": {"formula": "YCuS2", "space_group": "Pnma", "lattice_lengths_A": [13.398, 3.93, 6.229], "face": "(100)", "cells_in_the_ending": 1, "outer_planes_before_relaxing": "S, Y at 0.9 Å, CuS at 2.2 Å", "on_the_relaxed_bare_face": "each element's outermost atom lies at a depth of 0.0 Å for S, 1.1 Å for Y and 2.1 Å for Cu", "hse06_gap_eV": 2.65, "r2scan_rvv10_gap_without_spin_orbit_coupling_eV": 1.89, "spin_orbit_coupling_included": true, "bare_ionisation_energy_eV": 6.23, "bare_electron_affinity_eV": 3.58}, "film": {"formula": "Al2Ge2O7", "space_group": "C2/c", "lattice_lengths_A": [7.105, 7.725, 9.703], "face": "(11-1)", "cells_in_the_ending": 1, "outer_planes_before_relaxing": "AlO₃, AlO at 0.7 Å, Ge₂ at 1.2 Å, O₃ at 1.8 Å", "on_the_relaxed_bare_face": "each element's outermost atom lies at a depth of 0.0 Å for O, 0.8 Å for Al and 0.8 Å for Ge", "note": "The lattice lengths are the unstrained crystal's, and the bare levels the strained film's.", "hse06_gap_eV": 5.66, "r2scan_rvv10_gap_without_spin_orbit_coupling_eV": 4.42, "spin_orbit_coupling_included": true, "bare_ionisation_energy_eV": 9.3, "bare_electron_affinity_eV": 3.64}, "fit": "2 cells of Al₂Ge₂O₇(11-1) on 4 of YCuS₂(100), with [101] along [021], in 97.9 Å² and 272 atoms; the film is strained by +2.9% and −4.5% in the plane and +0.6% along its normal", "values": {"valence_offset_eV": -2.98, "conduction_offset_eV": 0.02, "work_of_separation_J_per_m2": 0.87, "shortest_distance_across_A": 2.27, "interface_dipole_eV": 0.09, "alignment": "between types I and II, as the two conduction edges are nearly level"}, "standard_errors": {}, "definitions": {"valence_offset_eV": "The film's valence edge less the substrate's.", "conduction_offset_eV": "The film's conduction edge less the substrate's.", "work_of_separation_J_per_m2": "The energy to part the interface into two relaxed slabs, with the film still strained.", "shortest_distance_across_A": "The shortest distance between an atom of the substrate and one of the film.", "interface_dipole_eV": "How far joining raises the film's levels against the substrate's, from where a common vacuum level puts them."}, "search": ["the learned potential PET-MAD, with D3's dispersion, relaxed 32 placings, and has a work of separation of 0.97 J/m² for this one", "YCuS₂ ends, before relaxing and in one cell of its face, in S, Y at 0.9 Å, CuS at 2.2 Å", "Al₂Ge₂O₇ ends, before relaxing and in one cell of its face, in AlO₃, AlO at 0.7 Å, Ge₂ at 1.2 Å, O₃ at 1.8 Å"], "other_endings": [], "bonding": "shortest distance across 2.27 Å (O–Y, the film's atom first); contacts within 1.17 times their covalent radii and 0.7 Å of both atoms' shortest: O–Y 5.1 per nm² at 2.27–2.60 Å, Al–S 3.1 per nm² at 2.30–2.48 Å", "structure": {"cell_A": [[7.86, 6.229, 0.0], [-7.86, 6.229, 0.0], [0.0, 0.0, 53.76]], "symbols": "S Y Cu S S Cu Y S S Y Cu S S Cu Y S S Y Cu S S Cu Y S S Y Cu S S Cu Y S S Y Cu S S Cu Y S S Y Cu S S Cu Y S S Y Cu S S Cu Y S S Y Cu S S Cu Y S S Y Cu S S Cu Y S S Y Cu S S Cu Y S S Y Cu S S Cu Y S S Y Cu S S Cu Y S O O O Al O Al Ge Ge O O O O O O Ge Ge Al O Al O O O O O O Al O Al Ge Ge O O O O O O Ge Ge Al O Al O O O O O O Al O Al Ge Ge O O O O O O Ge Ge Al O Al O O O O O O Al O Al Ge Ge O O O O O O Ge Ge Al O Al O O O O O O Al O Al Ge Ge O O O O O O Ge Ge Al O Al O O O O O O Al O Al Ge Ge O O O O O O Ge Ge Al O Al O O O O O O Al O Al Ge Ge O O O O O O Ge Ge Al O Al O O O O O O Al O Al Ge Ge O O O O O O Ge Ge Al O Al O O O", "substrate_atoms": 96, "positions_from_the_learned_potential_A": [[-0.98, 10.94, 7.18], [-2.94, 6.04, 8.23], [-0.97, 10.09, 9.28], [-0.98, 7.74, 9.39], [4.92, 4.64, 10.5], [-2.95, 8.54, 10.51], [6.88, 6.21, 11.72], [-2.95, 7.72, 12.65], [-0.98, 10.84, 13.88], [-2.95, 9.32, 14.82], [6.88, 5.46, 16.0], [-0.98, 7.8, 16.1], [4.91, 4.66, 17.13], [-2.95, 7.0, 17.23], [-0.98, 9.37, 18.41], [-2.95, 7.85, 19.35], [-0.98, 10.97, 20.58], [-2.93, 6.28, 21.55], [-1.01, 10.07, 22.67], [-1.0, 7.75, 22.74], [4.88, 4.69, 23.86], [-2.89, 8.59, 23.89], [6.89, 6.12, 24.98], [-2.87, 7.66, 25.94], [2.95, 4.71, 7.18], [-6.87, 6.04, 8.23], [2.96, 3.86, 9.28], [-4.91, 7.74, 9.39], [0.98, 4.64, 10.5], [0.98, 2.31, 10.51], [2.95, 6.21, 11.72], [0.98, 1.49, 12.65], [2.95, 4.61, 13.88], [0.98, 3.09, 14.82], [2.95, 5.46, 16.0], [-4.91, 7.8, 16.1], [0.98, 4.66, 17.13], [-6.88, 7.0, 17.23], [2.95, 3.14, 18.41], [0.98, 1.62, 19.35], [2.95, 4.74, 20.58], [-6.87, 6.25, 21.52], [2.97, 3.89, 22.7], [-4.91, 7.76, 22.8], [1.02, 4.73, 23.85], [0.94, 2.44, 23.62], [2.95, 6.38, 25.19], [0.88, 1.74, 25.74], [-4.91, 4.71, 7.18], [0.99, 6.04, 8.23], [2.96, 10.09, 9.28], [2.95, 7.74, 9.39], [0.98, 10.87, 10.5], [0.98, 8.54, 10.51], [-4.91, 6.21, 11.72], [0.98, 7.72, 12.65], [-4.91, 4.61, 13.88], [0.98, 9.32, 14.82], [-4.91, 5.46, 16.0], [2.95, 7.8, 16.1], [0.98, 10.89, 17.13], [0.98, 7.0, 17.23], [2.95, 9.37, 18.41], [0.98, 7.85, 19.35], [-4.91, 4.74, 20.58], [0.97, 6.28, 21.56], [2.95, 10.12, 22.7], [2.99, 7.78, 22.8], [1.01, 10.9, 23.85], [0.94, 8.56, 23.8], [-4.96, 6.3, 25.17], [0.82, 7.64, 25.82], [-0.98, 4.71, 7.18], [4.92, 6.04, 8.23], [-0.97, 3.86, 9.28], [-0.98, 1.51, 9.39], [-2.95, 4.64, 10.5], [4.91, 8.54, 10.51], [-0.98, 6.21, 11.72], [4.91, 7.72, 12.65], [-0.98, 4.61, 13.88], [-2.95, 3.09, 14.82], [-0.98, 5.46, 16.0], [-0.98, 1.57, 16.1], [-2.95, 4.66, 17.13], [4.91, 7.0, 17.23], [-0.98, 3.14, 18.41], [4.91, 7.85, 19.35], [-0.98, 4.74, 20.58], [4.9, 6.25, 21.52], [-1.02, 3.91, 22.7], [-1.0, 1.53, 22.69], [-2.97, 4.72, 23.86], [-2.89, 2.39, 23.87], [-0.99, 5.73, 25.54], [5.09, 7.87, 26.0], [-0.48, 4.89, 46.55], [3.27, 4.88, 46.44], [3.06, 8.03, 46.58], [-0.18, 6.44, 45.73], [-4.69, 4.93, 46.4], [3.56, 9.55, 45.82], [3.07, 6.48, 45.77], [-0.92, 3.42, 45.73], [-2.61, 3.49, 45.07], [0.55, 9.81, 44.8], [-0.97, 6.24, 44.22], [1.51, 6.47, 44.77], [-0.05, 3.5, 44.21], [3.08, 9.31, 44.07], [1.5, 9.67, 43.38], [-2.46, 6.39, 43.44], [-3.19, 3.29, 43.2], [5.5, 8.09, 42.67], [1.33, 6.47, 42.83], [-2.74, 4.91, 42.52], [1.79, 4.72, 42.46], [0.9, 8.25, 42.51], [-0.11, 6.26, 41.67], [2.88, 6.75, 41.74], [3.61, 9.55, 41.54], [-0.62, 8.03, 41.44], [-0.58, 3.39, 41.16], [-3.72, 4.97, 40.89], [3.35, 8.07, 40.6], [-0.55, 4.97, 40.53], [-2.19, 5.26, 39.95], [4.92, 7.63, 39.99], [-0.81, 7.87, 39.73], [2.18, 8.14, 39.36], [0.38, 5.27, 39.1], [-4.3, 4.53, 39.14], [-2.01, 1.7, 38.55], [1.95, 4.84, 38.49], [-2.76, 4.82, 38.19], [-1.97, 3.29, 37.93], [1.99, 7.99, 37.65], [-2.24, 6.46, 37.55], [2.43, 6.16, 37.41], [1.52, 9.79, 37.36], [0.47, 7.71, 36.69], [3.49, 8.23, 36.64], [-3.63, 4.81, 36.5], [3.93, 6.4, 36.41], [0.04, 4.87, 36.12], [-3.1, 6.46, 35.86], [-3.89, 3.32, 35.56], [0.07, 6.46, 35.5], [-1.57, 6.74, 34.91], [-2.32, 2.89, 34.96], [3.74, 6.24, 34.69], [2.8, 9.63, 34.33], [1.0, 6.76, 34.06], [-3.68, 6.02, 34.1], [-1.39, 3.19, 33.52], [2.57, 6.32, 33.45], [-2.14, 6.3, 33.16], [-1.35, 4.78, 32.89], [2.56, 9.48, 32.63], [-1.57, 7.96, 32.51], [2.96, 7.66, 32.35], [-1.77, 1.94, 32.29], [1.13, 9.26, 31.45], [-3.72, 3.47, 31.76], [-2.98, 6.33, 31.5], [4.5, 7.9, 31.37], [0.48, 6.31, 31.3], [1.38, 4.87, 30.92], [-3.25, 4.79, 30.7], [0.57, 7.84, 30.55], [-1.02, 8.23, 29.9], [-1.79, 4.31, 29.89], [4.22, 7.86, 29.63], [-4.63, 5.05, 29.79], [1.41, 7.63, 29.06], [0.86, 4.66, 29.09], [-0.81, 4.7, 28.53], [3.01, 7.87, 28.39], [-1.6, 7.96, 28.11], [-1.07, 6.28, 27.81], [-5.55, 4.71, 28.42], [3.02, 6.21, 27.49], [2.82, 9.46, 27.65], [-0.95, 3.79, 27.05], [-4.41, 8.0, 46.55], [-0.66, 7.99, 46.44], [-0.87, 11.15, 46.58], [3.75, 3.32, 45.73], [-0.76, 1.82, 46.4], [7.49, 6.44, 45.82], [-0.86, 9.59, 45.77], [-4.85, 6.53, 45.73], [-6.54, 6.6, 45.07], [4.48, 6.69, 44.8], [2.96, 3.13, 44.22], [-2.42, 9.59, 44.77], [-3.98, 6.62, 44.21], [7.02, 6.2, 44.07], [5.43, 6.55, 43.38], [1.47, 3.27, 43.44], [-7.12, 6.4, 43.2], [1.57, 11.2, 42.67], [-2.6, 9.58, 42.83], [1.19, 1.79, 42.52], [-2.14, 7.83, 42.46], [4.83, 5.14, 42.51], [3.82, 3.14, 41.67], [-1.05, 9.86, 41.74], [7.54, 6.44, 41.54], [3.31, 4.92, 41.44], [-4.51, 6.5, 41.16], [0.21, 1.86, 40.89], [-0.58, 11.18, 40.6], [-4.48, 8.09, 40.53], [1.74, 2.14, 39.95], [0.99, 10.75, 39.99], [3.12, 4.75, 39.73], [6.11, 5.03, 39.36], [-3.55, 8.38, 39.1], [-0.37, 1.42, 39.14], [-5.94, 4.82, 38.55], [-1.98, 7.95, 38.49], [1.17, 1.7, 38.19], [-5.9, 6.4, 37.93], [5.92, 4.87, 37.65], [1.69, 3.35, 37.55], [-1.5, 9.28, 37.41], [5.45, 6.68, 37.36], [4.4, 4.6, 36.69], [-0.44, 11.34, 36.64], [0.3, 1.7, 36.5], [0.0, 9.52, 36.41], [-3.89, 7.99, 36.12], [0.83, 3.34, 35.86], [0.04, 0.21, 35.56], [4.0, 3.35, 35.5], [2.36, 3.63, 34.91], [-6.25, 6.01, 34.96], [-0.19, 9.35, 34.69], [6.73, 6.52, 34.33], [-2.93, 9.87, 34.06], [0.25, 2.9, 34.1], [-5.32, 6.3, 33.52], [-1.36, 9.44, 33.45], [1.79, 3.19, 33.16], [-5.28, 7.89, 32.89], [6.56, 6.38, 32.61], [2.31, 4.82, 32.53], [-0.86, 10.77, 32.31], [-5.81, 5.05, 32.35], [4.95, 6.12, 31.78], [0.07, 0.36, 31.34], [0.85, 3.2, 31.42], [0.64, 11.05, 31.23], [-3.36, 9.43, 31.25], [-2.54, 7.96, 30.84], [0.56, 1.78, 30.38], [4.61, 4.79, 30.69], [2.99, 5.09, 30.03], [-5.72, 7.59, 29.81], [0.67, 10.97, 29.3], [-0.48, 2.04, 29.03], [5.68, 5.14, 29.38], [-3.16, 7.7, 29.02], [-4.79, 7.77, 28.34], [-0.87, 11.01, 28.33], [2.5, 4.75, 28.36], [2.89, 3.19, 27.73], [-0.8, 1.91, 27.3], [-1.1, 9.54, 27.49], [7.13, 6.11, 27.21], [-5.22, 6.21, 27.45]], "relaxed_positions_A": [[-0.98, 10.94, 7.18], [-2.94, 6.04, 8.23], [-0.97, 10.09, 9.28], [-0.98, 7.74, 9.39], [4.92, 4.64, 10.5], [-2.95, 8.54, 10.51], [6.88, 6.21, 11.72], [-2.95, 7.72, 12.65], [-0.98, 10.84, 13.88], [-2.95, 9.32, 14.82], [6.88, 5.46, 16.0], [-0.98, 7.8, 16.1], [4.91, 4.66, 17.13], [-2.95, 7.0, 17.23], [-0.98, 9.37, 18.41], [-2.95, 7.85, 19.35], [-0.98, 10.97, 20.58], [-2.93, 6.27, 21.52], [-0.99, 10.04, 22.66], [-1.01, 7.72, 22.8], [4.88, 4.71, 23.88], [-2.92, 8.61, 23.83], [6.89, 6.16, 24.96], [-2.92, 7.75, 25.96], [2.95, 4.71, 7.18], [-6.87, 6.04, 8.23], [2.96, 3.86, 9.28], [-4.91, 7.74, 9.39], [0.98, 4.64, 10.5], [0.98, 2.31, 10.51], [2.95, 6.21, 11.72], [0.98, 1.49, 12.65], [2.95, 4.61, 13.88], [0.98, 3.09, 14.82], [2.95, 5.46, 16.0], [-4.91, 7.8, 16.1], [0.98, 4.66, 17.13], [-6.88, 7.0, 17.23], [2.95, 3.14, 18.41], [0.98, 1.62, 19.35], [2.95, 4.74, 20.58], [-6.87, 6.25, 21.5], [2.98, 3.9, 22.7], [-4.91, 7.79, 22.78], [1.02, 4.77, 23.86], [0.95, 2.48, 23.59], [2.94, 6.42, 25.14], [0.91, 1.76, 25.74], [-4.91, 4.71, 7.18], [0.99, 6.04, 8.23], [2.96, 10.09, 9.28], [2.95, 7.74, 9.39], [0.98, 10.87, 10.5], [0.98, 8.54, 10.51], [-4.91, 6.21, 11.72], [0.98, 7.72, 12.65], [-4.91, 4.61, 13.88], [0.98, 9.32, 14.82], [-4.91, 5.46, 16.0], [2.95, 7.8, 16.1], [0.98, 10.89, 17.13], [0.98, 7.0, 17.23], [2.95, 9.37, 18.41], [0.98, 7.85, 19.35], [-4.91, 4.74, 20.58], [0.97, 6.28, 21.53], [2.93, 10.14, 22.7], [2.99, 7.81, 22.77], [1.01, 10.91, 23.87], [0.97, 8.56, 23.76], [-4.95, 6.31, 25.12], [0.85, 7.75, 25.85], [-0.98, 4.71, 7.18], [4.92, 6.04, 8.23], [-0.97, 3.86, 9.28], [-0.98, 1.51, 9.39], [-2.95, 4.64, 10.5], [4.91, 8.54, 10.51], [-0.98, 6.21, 11.72], [4.91, 7.72, 12.65], [-0.98, 4.61, 13.88], [-2.95, 3.09, 14.82], [-0.98, 5.46, 16.0], [-0.98, 1.57, 16.1], [-2.95, 4.66, 17.13], [4.91, 7.0, 17.23], [-0.98, 3.14, 18.41], [4.91, 7.85, 19.35], [-0.98, 4.74, 20.58], [4.9, 6.25, 21.5], [-1.02, 3.92, 22.7], [-1.0, 1.56, 22.69], [-2.98, 4.74, 23.87], [-2.9, 2.42, 23.83], [-0.98, 5.89, 25.45], [5.08, 7.9, 25.99], [-0.46, 4.92, 46.51], [3.28, 4.9, 46.4], [3.08, 8.06, 46.54], [-0.17, 6.46, 45.69], [-4.68, 4.96, 46.36], [3.58, 9.58, 45.78], [3.08, 6.5, 45.73], [-0.91, 3.44, 45.69], [-2.6, 3.52, 45.04], [0.57, 9.83, 44.76], [-0.96, 6.27, 44.18], [1.53, 6.5, 44.73], [-0.03, 3.53, 44.17], [3.1, 9.34, 44.03], [1.51, 9.7, 43.34], [-2.45, 6.41, 43.4], [-3.18, 3.32, 43.16], [5.51, 8.12, 42.63], [1.34, 6.49, 42.79], [-2.73, 4.94, 42.48], [1.8, 4.74, 42.42], [0.91, 8.28, 42.47], [-0.1, 6.28, 41.63], [2.9, 6.77, 41.7], [3.62, 9.58, 41.5], [-0.61, 8.06, 41.4], [-0.57, 3.42, 41.12], [-3.71, 5.0, 40.86], [3.36, 8.09, 40.56], [-0.54, 5.0, 40.5], [-2.18, 5.28, 39.91], [4.93, 7.66, 39.95], [-0.8, 7.9, 39.69], [2.19, 8.17, 39.32], [0.39, 5.3, 39.06], [-4.29, 4.56, 39.1], [-2.0, 1.73, 38.51], [1.96, 4.86, 38.45], [-2.75, 4.84, 38.16], [-1.96, 3.32, 37.89], [2.01, 8.02, 37.61], [-2.23, 6.49, 37.51], [2.44, 6.19, 37.38], [1.53, 9.82, 37.33], [0.48, 7.74, 36.65], [3.5, 8.25, 36.6], [-3.62, 4.84, 36.46], [3.94, 6.43, 36.37], [0.05, 4.9, 36.09], [-3.09, 6.49, 35.82], [-3.88, 3.35, 35.53], [0.08, 6.49, 35.46], [-1.56, 6.77, 34.88], [-2.31, 2.92, 34.92], [3.75, 6.27, 34.66], [2.82, 9.66, 34.29], [1.02, 6.78, 34.02], [-3.67, 6.05, 34.07], [-1.37, 3.22, 33.48], [2.58, 6.35, 33.42], [-2.13, 6.33, 33.12], [-1.34, 4.8, 32.85], [2.56, 9.51, 32.58], [-1.56, 7.98, 32.49], [2.98, 7.7, 32.33], [-1.75, 1.96, 32.27], [1.13, 9.29, 31.42], [-3.69, 3.5, 31.74], [-2.99, 6.36, 31.48], [4.51, 7.93, 31.34], [0.52, 6.36, 31.3], [1.37, 4.9, 30.88], [-3.26, 4.83, 30.66], [0.58, 7.87, 30.5], [-1.03, 8.23, 29.87], [-1.8, 4.39, 29.85], [4.21, 7.88, 29.62], [-4.71, 5.05, 29.83], [1.43, 7.68, 29.03], [0.84, 4.7, 29.08], [-0.82, 4.74, 28.46], [3.03, 7.89, 28.33], [-1.64, 7.99, 28.06], [-1.07, 6.32, 27.75], [-5.55, 4.73, 28.4], [3.03, 6.24, 27.48], [2.87, 9.5, 27.64], [-0.94, 3.81, 27.01], [-4.39, 8.03, 46.51], [-0.65, 8.02, 46.4], [-0.85, 11.18, 46.54], [3.76, 3.35, 45.69], [-0.75, 1.84, 46.36], [7.51, 6.47, 45.78], [-0.85, 9.62, 45.73], [-4.84, 6.56, 45.69], [-6.53, 6.63, 45.04], [4.5, 6.72, 44.76], [2.97, 3.16, 44.18], [-2.4, 9.61, 44.73], [-3.96, 6.64, 44.17], [7.03, 6.22, 44.03], [5.44, 6.58, 43.34], [1.48, 3.3, 43.4], [-7.11, 6.43, 43.16], [1.58, 11.23, 42.63], [-2.59, 9.61, 42.79], [1.2, 1.82, 42.48], [-2.13, 7.86, 42.42], [4.84, 5.16, 42.47], [3.83, 3.17, 41.63], [-1.03, 9.89, 41.7], [7.55, 6.47, 41.5], [3.32, 4.94, 41.4], [-4.5, 6.53, 41.12], [0.22, 1.89, 40.86], [-0.57, 11.21, 40.56], [-4.47, 8.12, 40.5], [1.75, 2.17, 39.91], [1.0, 10.78, 39.95], [3.13, 4.78, 39.69], [6.12, 5.06, 39.32], [-3.54, 8.41, 39.06], [-0.36, 1.44, 39.1], [-5.93, 4.84, 38.51], [-1.97, 7.98, 38.45], [1.18, 1.73, 38.16], [-5.89, 6.43, 37.89], [5.94, 4.9, 37.61], [1.7, 3.38, 37.51], [-1.49, 9.31, 37.38], [5.46, 6.71, 37.33], [4.41, 4.62, 36.65], [-0.43, 11.37, 36.6], [0.31, 1.72, 36.46], [0.01, 9.54, 36.37], [-3.88, 8.02, 36.09], [0.84, 3.37, 35.82], [0.05, 0.24, 35.53], [4.01, 3.37, 35.46], [2.38, 3.66, 34.88], [-6.24, 6.03, 34.92], [-0.18, 9.38, 34.66], [6.75, 6.54, 34.29], [-2.91, 9.9, 34.02], [0.26, 2.93, 34.07], [-5.3, 6.33, 33.48], [-1.35, 9.47, 33.42], [1.8, 3.22, 33.12], [-5.27, 7.92, 32.85], [6.57, 6.39, 32.56], [2.32, 4.84, 32.51], [-0.85, 10.8, 32.28], [-5.8, 5.07, 32.34], [4.94, 6.15, 31.78], [0.09, 0.39, 31.32], [0.86, 3.22, 31.4], [0.67, 11.08, 31.17], [-3.33, 9.47, 31.24], [-2.56, 7.98, 30.8], [0.57, 1.81, 30.33], [4.61, 4.83, 30.67], [2.99, 5.11, 30.02], [-5.72, 7.62, 29.75], [0.66, 10.99, 29.28], [-0.51, 2.08, 29.02], [5.72, 5.23, 29.41], [-3.18, 7.71, 29.02], [-4.79, 7.8, 28.26], [-0.88, 11.06, 28.31], [2.49, 4.79, 28.34], [2.91, 3.23, 27.74], [-0.8, 1.94, 27.28], [-1.15, 9.59, 27.5], [7.14, 6.16, 27.21], [-5.19, 6.21, 27.44]], "largest_force_eV_per_A": 0.053}, "notes_on_the_results": {"warnings": ["The joined cell has rearranged, moving an atom of Al in Al₂Ge₂O₇ by 1.3 Å, and another search could end elsewhere.", "Alone, the slab of Al₂Ge₂O₇ has rearranged, moving an atom of Al by 1.3 Å. Its bare levels are that slab's, and the work is measured against it."]}, "run_times": ["structure search with the learned potential PET-MAD and D3 (272 atoms): 930 s on 16 vCPUs (AMD EPYC).", "r²SCAN+rVV10 potentials and edges of a bulk crystal in our DFT code, 2 runs (16 to 22 atoms): 5 to 6 s each on 16 vCPUs (AMD EPYC).", "HSE06 band edges of a bulk crystal in our DFT code (16 atoms): 10 s on 16 vCPUs (AMD EPYC).", "HSE06 band edges of a bulk crystal in our DFT code (22 atoms): 12 s on 60 vCPUs (AMD EPYC).", "r²SCAN+rVV10 relaxation of a slab in our DFT code, 3 runs (96 to 272 atoms): 50 to 1,319 s each on 16 vCPUs (AMD EPYC, Intel Xeon).", "r²SCAN+rVV10 single point of a slab in our DFT code, 3 runs (96 to 272 atoms): 40 to 459 s each on 16 vCPUs (AMD EPYC, Intel Xeon)."]}